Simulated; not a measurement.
{"material": "Fm-3m ThGe(100) on P4₂/nmc ZrO₂(100)", "family": "metals on semiconductors and insulators", "design": {"substrate": "ZrO2 P4_2/nmc", "film": "ThGe", "fit": 1}, "method": "One abrupt interface between two stoichiometric slabs in vacuum, at 0 K, with the film strained to the substrate. Indices are on the axes of each space group's standard setting. Each crystal was relaxed beforehand in r²SCAN+rVV10 in VASP. The learned potential PET-MAD ranked its faces and endings, and with D3 chose the arrangement, and but for magnetic metals and some other magnets set the film's thinning and inner displacements and each slab's far face, which DFT holds as they are. r²SCAN+rVV10 in our DFT code (PAW, 480 eV, dipole correction) relaxed up to 6 Å on each side of the interface, and the same atoms of each slab alone, for up to three pairs of endings. The values are those of the pair with the highest work of separation less the cost of its two cuts, which is the potential's less what the bare slabs gain in DFT. Band edges are those of the unstrained bulk crystals in HSE06, plus any spin–orbit shift from r²SCAN in VASP, lined up by the atoms' potentials in each slab's middle, and followed to the interface along any field there.", "check_against_measurements": {"summary": "The barriers were compared with published measurements on 249 pairs, whatever face was measured and with a pair's two barriers related by its measured gap, and were 0.45 eV off for electrons and 0.53 for holes (root mean square), with the largest misses on wide gaps. Their differences between two substrates under one metal beat predicting none, though for electrons only narrowly without the gaps of over 5 eV, but those between two metals on one substrate didn't: they were 0.44 eV off against 0.38, though 70% of those measured at 0.2 eV or more had the right sign. The works were compared with those of 62 pairs, mostly from liquid drops on ceramics or glass and then raised by 28% (the median by which the solid metals' calculated surface energies exceed their liquids' measured surface tensions), and were 0.76 J/m² too high on average, most of all on nitrides, SiC and diamond, and their differences were worse than predicting none (1.04 against 0.54 J/m²). The dipole is unchecked. Where two metals' barriers were calculated to differ by 0.65 eV or more, the measured difference was typically a third of that, so a ranking of metals is the calculation's, and may not hold in real contacts. The 25 electron barriers that were calculated at 0.6 eV or less, with 1.5 eV or more for holes, were 0.5 eV too low on average. About a fifth of the library was added after this comparison: most of its magnets, ordered alloys and semimetals, every crystal of over 24 atoms, and those with Pr, Nd or a noble gas. Eleven electron barriers with those metals, seven of them Cr's, were then 0.77 eV off, or 0.43 without Cr on BN, which was 2.2 eV too low. Three more were stopped unfinished.", "properties": {"electron barrier": {"bar": "missed, with an error in a change of substrate of 0.63 eV, against a bar of 0.40 and 1.31 for predicting no change", "least_change_taken_as_resolved": "0.65 eV"}, "hole barrier": {"bar": "missed, with an error in a change of substrate of 0.80 eV, against a bar of 0.40 and 1.71 for predicting no change", "least_change_taken_as_resolved": "0.8 eV"}}, "failed": {"a barrier's change between two metals on one substrate": "an error of 0.44 eV, against a bar of 0.40 and 0.38 for predicting no change", "work of separation": "an error in a change of 1.04 J/m², against a bar of 0.45 and 0.54 for predicting no change"}}, "known_limit": "Against measurements of liquid metals on crystals with a gap, this method's works of separation did worse than predicting no change. They are those of ideal, clean faces, and can be many times the measured ones, above all on diamond, SiC and nitrides.", "warnings": ["Nothing tests how far the two crystals would react in time, or whether this interface could be grown. Other faces, endings or oxygen contents can give very different values."], "caution": "Some of these results are doubtful; see the notes after them.", "substrate": {"formula": "ZrO2", "space_group": "P4_2/nmc", "lattice_lengths_A": [3.596, 3.596, 5.201], "face": "(100)", "cells_in_the_ending": 1, "outer_planes_before_relaxing": "ZrO₂, ZrO₂ at 1.8 Å", "on_the_relaxed_bare_face": "each element's outermost atom lies at a depth of 0.0 Å for O and 0.3 Å for Zr", "hse06_gap_eV": 5.69, "r2scan_rvv10_gap_without_spin_orbit_coupling_eV": 4.58, "spin_orbit_coupling_included": true, "bare_ionisation_energy_eV": 7.11, "bare_electron_affinity_eV": 1.42}, "film": {"formula": "ThGe", "space_group": "Fm-3m", "lattice_lengths_A": [6.074, 6.074, 6.074], "face": "(100)", "cells_in_the_ending": 1, "outer_planes_before_relaxing": "ThGe, ThGe at 3.0 Å", "on_the_relaxed_bare_face": "each element's outermost atom lies at a depth of 0.0 Å for Ge and 0.1 Å for Th", "note": "The lattice lengths are the unstrained crystal's, and the bare levels the strained film's.", "bare_work_function_eV": 3.88}, "fit": "5 cells of ThGe(100) on 5 of ZrO₂(100), with [001] along [011], in 93.5 Å² and 205 atoms; the film is strained by +4.9% and −3.4% in the plane and +0.3% along its normal", "values": {"electron_barrier_eV": 1.14, "hole_barrier_eV": 4.55, "work_of_separation_J_per_m2": 1.44, "shortest_distance_across_A": 2.12, "interface_dipole_eV": 1.32}, "standard_errors": {}, "definitions": {"electron_barrier_eV": "The substrate's conduction edge less the Fermi level.", "hole_barrier_eV": "The Fermi level less the substrate's valence edge.", "work_of_separation_J_per_m2": "The energy to part the interface into two relaxed slabs, with the film still strained.", "shortest_distance_across_A": "The shortest distance between an atom of the substrate and one of the film.", "interface_dipole_eV": "How far joining raises the film's levels against the substrate's, from where a common vacuum level puts them."}, "search": ["the learned potential PET-MAD, with D3's dispersion, relaxed 32 placings, and has a work of separation of 1.63 J/m² for this one", "ZrO₂ ends, before relaxing and in one cell of its face, in ZrO₂, ZrO₂ at 1.8 Å", "ThGe ends, before relaxing and in one cell of its face, in ThGe, ThGe at 3.0 Å"], "other_endings": [], "bonding": "shortest distance across 2.12 Å (Th–O, the film's atom first); contacts within 1.17 times their covalent radii and 0.7 Å of both atoms' shortest: Th–O 7.5 per nm² at 2.12–2.62 Å, Ge–Zr 5.3 per nm² at 2.66–3.28 Å", "structure": {"cell_A": [[3.596, 5.201, 0.0], [-10.788, 10.402, 0.0], [0.0, 0.0, 43.2]], "symbols": "Zr O O Zr O O Zr O O Zr O O Zr O O Zr O O Zr O O Zr O O Zr O O Zr O O Zr O O Zr O O Zr O O Zr O O Zr O O Zr O O Zr O O Zr O O Zr O O Zr O O Zr O O Zr O O Zr O O Zr O O Zr O O Zr O O Zr O O Zr O O Zr O O Zr O O Zr O O Zr O O Zr O O Zr O O Zr O O Zr O O Zr O O Zr O O Zr O O Zr O O Zr O O Zr O O Zr O O Zr O O Zr O O Zr O O Zr O O Zr O O Zr O O Zr O O Zr O O Zr O O Zr O O Zr O O Zr O O Th Ge Th Ge Th Ge Th Ge Th Ge Th Ge Th Ge Th Ge Th Ge Th Ge Th Ge Th Ge Th Ge Th Ge Th Ge Th Ge Th Ge Th Ge Th Ge Th Ge", "substrate_atoms": 165, "positions_from_the_learned_potential_A": [[-7.19, 12.51, 7.04], [-5.39, 11.38, 6.7], [-5.39, 13.83, 6.75], [-5.39, 9.96, 8.3], [-7.19, 11.15, 8.56], [-7.19, 13.79, 8.59], [-7.19, 12.95, 10.53], [-5.39, 12.0, 10.52], [-8.99, 9.39, 10.37], [-5.39, 10.4, 12.21], [-7.19, 11.44, 12.21], [-7.19, 14.04, 12.21], [-7.19, 13.0, 14.01], [-5.39, 11.96, 14.01], [-8.99, 9.36, 14.01], [-5.39, 10.4, 15.81], [-7.19, 11.44, 15.81], [-7.19, 14.04, 15.81], [-7.19, 13.0, 17.6], [-5.39, 11.96, 17.6], [-8.99, 9.36, 17.6], [-5.39, 10.4, 19.4], [-7.19, 11.44, 19.4], [-7.19, 14.04, 19.4], [-7.14, 12.94, 21.12], [-5.35, 11.93, 21.2], [-8.95, 9.31, 21.11], [-5.36, 10.28, 23.12], [-7.15, 11.35, 22.9], [-7.01, 14.02, 22.92], [-7.32, 12.75, 24.56], [-5.46, 11.7, 24.84], [-6.22, 14.25, 25.45], [-3.6, 7.31, 7.04], [-1.8, 6.18, 6.7], [-1.8, 8.63, 6.75], [-1.8, 4.76, 8.3], [-3.59, 5.95, 8.56], [-3.6, 8.59, 8.59], [-3.59, 7.75, 10.53], [-1.8, 6.8, 10.52], [-1.8, 9.39, 10.37], [-1.8, 5.2, 12.21], [-3.6, 6.24, 12.21], [-3.6, 8.84, 12.21], [-3.6, 7.8, 14.01], [-1.8, 6.76, 14.01], [-1.8, 9.36, 14.01], [-1.8, 5.2, 15.81], [-3.6, 6.24, 15.81], [-3.6, 8.84, 15.81], [-3.6, 7.8, 17.6], [-1.8, 6.76, 17.6], [-1.8, 9.36, 17.6], [-1.8, 5.2, 19.4], [-3.6, 6.24, 19.4], [-3.6, 8.84, 19.4], [-3.58, 7.78, 21.17], [-1.76, 6.75, 21.33], [-1.79, 9.35, 21.23], [-1.71, 5.16, 23.06], [-3.54, 6.18, 23.11], [-3.64, 8.81, 23.0], [-3.48, 7.65, 24.75], [-1.66, 6.57, 24.93], [-1.81, 9.14, 24.87], [-7.19, 7.31, 7.04], [-5.39, 6.18, 6.7], [-5.39, 8.63, 6.75], [-1.8, 9.96, 8.3], [-3.59, 11.15, 8.56], [-7.19, 8.59, 8.59], [-7.19, 7.75, 10.53], [-5.39, 6.8, 10.52], [-5.4, 9.39, 10.37], [-5.39, 5.2, 12.21], [-3.6, 11.44, 12.21], [-7.19, 8.84, 12.21], [-7.19, 7.8, 14.01], [-5.39, 6.76, 14.01], [-5.39, 9.36, 14.01], [-5.39, 5.2, 15.81], [-3.6, 11.44, 15.81], [-7.19, 8.84, 15.81], [-7.19, 7.8, 17.6], [-5.39, 6.76, 17.6], [-5.39, 9.36, 17.6], [-5.39, 5.2, 19.4], [-3.6, 11.44, 19.4], [-7.19, 8.84, 19.4], [-7.19, 7.8, 21.16], [-5.38, 6.75, 21.28], [-5.51, 9.34, 21.27], [-1.72, 10.27, 23.1], [-3.57, 11.34, 23.09], [-7.55, 8.76, 23.15], [-7.15, 7.51, 24.75], [-5.35, 6.49, 24.88], [-5.55, 9.08, 24.86], [-0.0, 2.11, 7.04], [-8.99, 11.38, 6.7], [1.8, 3.43, 6.75], [-8.99, 9.96, 8.3], [0.0, 0.75, 8.56], [-0.0, 3.39, 8.59], [0.0, 2.55, 10.53], [-8.99, 12.0, 10.52], [1.8, 4.19, 10.37], [-8.99, 10.4, 12.21], [-0.0, 1.04, 12.21], [-0.0, 3.64, 12.21], [0.0, 2.6, 14.01], [-8.99, 11.96, 14.01], [1.8, 4.16, 14.01], [-8.99, 10.4, 15.81], [-0.0, 1.04, 15.81], [-0.0, 3.64, 15.81], [0.0, 2.6, 17.6], [-8.99, 11.96, 17.6], [1.8, 4.16, 17.6], [-8.99, 10.4, 19.4], [-0.0, 1.04, 19.4], [-0.0, 3.64, 19.4], [-0.04, 2.54, 21.1], [-9.01, 11.89, 21.28], [1.85, 4.08, 21.19], [-9.04, 10.36, 22.9], [-0.12, 1.07, 22.95], [-0.07, 3.68, 22.85], [0.14, 2.55, 24.54], [-9.06, 11.63, 24.58], [1.82, 3.8, 24.56], [-0.0, 7.31, 7.04], [1.8, 6.18, 6.7], [-1.8, 3.43, 6.75], [1.8, 4.76, 8.3], [0.0, 5.95, 8.56], [-0.0, 8.59, 8.59], [0.0, 7.75, 10.53], [1.8, 6.8, 10.52], [-1.8, 4.19, 10.37], [1.8, 5.2, 12.21], [-0.0, 6.24, 12.21], [-3.6, 3.64, 12.21], [-0.0, 7.8, 14.01], [1.8, 6.76, 14.01], [-1.8, 4.16, 14.01], [1.8, 5.2, 15.81], [-0.0, 6.24, 15.81], [-3.6, 3.64, 15.81], [-0.0, 7.8, 17.6], [1.8, 6.76, 17.6], [-1.8, 4.16, 17.6], [1.8, 5.2, 19.4], [-0.0, 6.24, 19.4], [-3.6, 3.64, 19.4], [0.02, 7.83, 21.15], [1.76, 6.74, 21.13], [-1.85, 4.17, 21.2], [1.84, 5.04, 22.98], [0.16, 6.22, 23.21], [-3.56, 3.63, 23.03], [0.24, 7.74, 24.8], [2.05, 6.64, 25.23], [-1.67, 4.0, 24.85], [-2.91, 3.52, 36.32], [-1.11, 6.12, 36.5], [-1.11, 6.13, 33.38], [-2.91, 3.52, 33.38], [-2.97, 3.46, 30.41], [-1.18, 6.0, 30.17], [-1.58, 5.35, 26.95], [0.14, 8.13, 27.53], [-3.63, 7.68, 36.32], [-1.83, 10.28, 36.5], [-1.83, 10.29, 33.38], [-3.63, 7.69, 33.38], [-3.63, 7.7, 30.41], [-1.83, 10.3, 30.23], [-1.78, 10.32, 26.94], [-3.58, 7.75, 27.45], [-8.66, 10.81, 36.32], [-6.86, 13.4, 36.5], [-6.87, 13.41, 33.38], [-8.67, 10.81, 33.38], [-8.58, 10.95, 30.44], [-6.79, 13.51, 30.43], [-6.19, 14.07, 27.53], [-8.33, 11.76, 27.4], [-4.35, 11.85, 36.32], [-6.14, 9.24, 36.5], [-6.15, 9.25, 33.38], [-4.35, 11.85, 33.38], [-4.27, 11.92, 30.4], [-6.08, 9.39, 30.14], [-5.61, 10.09, 26.95], [-7.31, 7.32, 27.51], [1.4, 4.56, 36.32], [-0.39, 1.96, 36.5], [-0.39, 1.97, 33.38], [1.4, 4.57, 33.38], [1.32, 4.42, 30.42], [-0.48, 1.85, 30.39], [-1.07, 1.32, 27.5], [1.08, 3.6, 27.37]], "relaxed_positions_A": [[-7.19, 12.51, 7.04], [-5.39, 11.38, 6.7], [-5.39, 13.83, 6.75], [-5.39, 9.96, 8.3], [-7.19, 11.15, 8.56], [-7.19, 13.79, 8.59], [-7.19, 12.95, 10.53], [-5.39, 12.0, 10.52], [-8.99, 9.39, 10.37], [-5.39, 10.4, 12.21], [-7.19, 11.44, 12.21], [-7.19, 14.04, 12.21], [-7.19, 13.0, 14.01], [-5.39, 11.96, 14.01], [-8.99, 9.36, 14.01], [-5.39, 10.4, 15.81], [-7.19, 11.44, 15.81], [-7.19, 14.04, 15.81], [-7.19, 13.0, 17.6], [-5.39, 11.96, 17.6], [-8.99, 9.36, 17.6], [-5.39, 10.4, 19.4], [-7.19, 11.44, 19.4], [-7.19, 14.04, 19.4], [-7.13, 12.96, 21.15], [-5.35, 11.97, 21.15], [-8.96, 9.33, 21.11], [-5.4, 10.3, 23.2], [-7.19, 11.39, 22.84], [-7.02, 14.06, 22.93], [-7.32, 12.78, 24.57], [-5.44, 11.9, 24.54], [-6.34, 14.29, 25.52], [-3.6, 7.31, 7.04], [-1.8, 6.18, 6.7], [-1.8, 8.63, 6.75], [-1.8, 4.76, 8.3], [-3.59, 5.95, 8.56], [-3.6, 8.59, 8.59], [-3.59, 7.75, 10.53], [-1.8, 6.8, 10.52], [-1.8, 9.39, 10.37], [-1.8, 5.2, 12.21], [-3.6, 6.24, 12.21], [-3.6, 8.84, 12.21], [-3.6, 7.8, 14.01], [-1.8, 6.76, 14.01], [-1.8, 9.36, 14.01], [-1.8, 5.2, 15.81], [-3.6, 6.24, 15.81], [-3.6, 8.84, 15.81], [-3.6, 7.8, 17.6], [-1.8, 6.76, 17.6], [-1.8, 9.36, 17.6], [-1.8, 5.2, 19.4], [-3.6, 6.24, 19.4], [-3.6, 8.84, 19.4], [-3.6, 7.83, 21.23], [-1.77, 6.79, 21.28], [-1.81, 9.38, 21.25], [-1.7, 5.18, 23.07], [-3.52, 6.22, 23.1], [-3.7, 8.83, 23.1], [-3.39, 7.63, 24.81], [-1.6, 6.56, 24.95], [-1.81, 9.15, 24.92], [-7.19, 7.31, 7.04], [-5.39, 6.18, 6.7], [-5.39, 8.63, 6.75], [-1.8, 9.96, 8.3], [-3.59, 11.15, 8.56], [-7.19, 8.59, 8.59], [-7.19, 7.75, 10.53], [-5.39, 6.8, 10.52], [-5.4, 9.39, 10.37], [-5.39, 5.2, 12.21], [-3.6, 11.44, 12.21], [-7.19, 8.84, 12.21], [-7.19, 7.8, 14.01], [-5.39, 6.76, 14.01], [-5.39, 9.36, 14.01], [-5.39, 5.2, 15.81], [-3.6, 11.44, 15.81], [-7.19, 8.84, 15.81], [-7.19, 7.8, 17.6], [-5.39, 6.76, 17.6], [-5.39, 9.36, 17.6], [-5.39, 5.2, 19.4], [-3.6, 11.44, 19.4], [-7.19, 8.84, 19.4], [-7.18, 7.81, 21.21], [-5.36, 6.79, 21.22], [-5.46, 9.38, 21.26], [-1.71, 10.3, 23.16], [-3.52, 11.36, 23.02], [-7.44, 8.83, 23.11], [-7.1, 7.52, 24.7], [-5.32, 6.51, 24.87], [-5.71, 9.18, 25.02], [-0.0, 2.11, 7.04], [-8.99, 11.38, 6.7], [1.8, 3.43, 6.75], [-8.99, 9.96, 8.3], [0.0, 0.75, 8.56], [-0.0, 3.39, 8.59], [0.0, 2.55, 10.53], [-8.99, 12.0, 10.52], [1.8, 4.19, 10.37], [-8.99, 10.4, 12.21], [0.0, 1.04, 12.21], [0.0, 3.64, 12.21], [0.0, 2.6, 14.01], [-8.99, 11.96, 14.01], [1.8, 4.16, 14.01], [-8.99, 10.4, 15.81], [0.0, 1.04, 15.81], [0.0, 3.64, 15.81], [0.0, 2.6, 17.6], [-8.99, 11.96, 17.6], [1.8, 4.16, 17.6], [-8.99, 10.4, 19.4], [0.0, 1.04, 19.4], [0.0, 3.64, 19.4], [-0.05, 2.56, 21.12], [-9.02, 11.93, 21.22], [1.85, 4.14, 21.2], [-9.04, 10.4, 22.89], [-0.11, 1.1, 22.9], [-0.07, 3.71, 22.85], [0.13, 2.58, 24.53], [-9.06, 11.65, 24.57], [1.79, 3.82, 24.54], [-0.0, 7.31, 7.04], [1.8, 6.18, 6.7], [-1.8, 3.43, 6.75], [1.8, 4.76, 8.3], [0.0, 5.95, 8.56], [-0.0, 8.59, 8.59], [0.0, 7.75, 10.53], [1.8, 6.8, 10.52], [-1.8, 4.19, 10.37], [1.8, 5.2, 12.21], [0.0, 6.24, 12.21], [-3.6, 3.64, 12.21], [0.0, 7.8, 14.01], [1.8, 6.76, 14.01], [-1.8, 4.16, 14.01], [1.8, 5.2, 15.81], [0.0, 6.24, 15.81], [-3.6, 3.64, 15.81], [0.0, 7.8, 17.6], [1.8, 6.76, 17.6], [-1.8, 4.16, 17.6], [1.8, 5.2, 19.4], [0.0, 6.24, 19.4], [-3.6, 3.64, 19.4], [0.0, 7.85, 21.2], [1.76, 6.78, 21.08], [-1.86, 4.2, 21.2], [1.83, 5.08, 23.01], [0.14, 6.27, 23.11], [-3.55, 3.67, 23.06], [0.29, 7.77, 24.82], [2.02, 6.6, 25.11], [-1.63, 4.01, 24.84], [-2.9, 3.41, 36.38], [-1.1, 6.01, 36.56], [-1.1, 6.02, 33.44], [-2.9, 3.41, 33.45], [-2.99, 3.29, 30.46], [-1.2, 5.84, 30.31], [-1.43, 5.4, 27.05], [0.3, 8.15, 27.5], [-3.62, 7.57, 36.38], [-1.82, 10.17, 36.56], [-1.82, 10.18, 33.44], [-3.62, 7.57, 33.45], [-3.59, 7.6, 30.42], [-1.8, 10.2, 30.33], [-1.76, 10.28, 27.06], [-3.55, 7.64, 27.46], [-8.65, 10.69, 36.38], [-6.85, 13.29, 36.56], [-6.86, 13.3, 33.44], [-8.66, 10.69, 33.45], [-8.56, 10.85, 30.5], [-6.75, 13.45, 30.55], [-6.3, 13.93, 27.61], [-8.33, 11.64, 27.47], [-4.34, 11.73, 36.38], [-6.13, 9.13, 36.56], [-6.14, 9.14, 33.44], [-4.34, 11.73, 33.45], [-4.21, 11.9, 30.46], [-6.03, 9.31, 30.37], [-5.8, 9.68, 27.32], [-7.55, 7.03, 27.42], [1.41, 4.45, 36.38], [-0.38, 1.85, 36.56], [-0.38, 1.86, 33.44], [1.41, 4.45, 33.45], [1.31, 4.31, 30.46], [-0.52, 1.66, 30.45], [-0.98, 1.24, 27.46], [1.07, 3.49, 27.43]], "largest_force_eV_per_A": 0.073}, "notes_on_the_results": {"warnings": ["The joined cell has rearranged, moving an atom of O in ZrO₂ by 1.2 Å, and another search could end elsewhere.", "The crystals have begun to react or mix, and the values include that. These atoms have lost at least half of their shortest bonds to their own crystal, and are bonded to the other: 1 O of ZrO₂ (from Zr to Th)."]}, "run_times": ["structure search with the learned potential PET-MAD and D3 (205 atoms): 608 s on 16 vCPUs (AMD EPYC).", "r²SCAN+rVV10 potentials and edges of a bulk crystal in our DFT code (6 atoms): 4 s on 16 vCPUs (AMD EPYC).", "HSE06 band edges of a bulk crystal in our DFT code (6 atoms): 6 s on 16 vCPUs (AMD EPYC).", "r²SCAN+rVV10 relaxation of a slab in our DFT code, 3 runs (40 to 205 atoms): 123 to 1,388 s each on 16 vCPUs (AMD EPYC, Intel Xeon).", "r²SCAN+rVV10 single point of a slab in our DFT code (205 atoms): 387 s on 60 vCPUs (Intel Xeon).", "r²SCAN+rVV10 single point of a slab in our DFT code, 2 runs (40 to 165 atoms): 30 to 148 s each on 16 vCPUs (AMD EPYC)."]}